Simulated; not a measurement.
{"series": "N₂ molecules in amorphous In–Ga oxide (In:Ga = 1:2)", "what_changes": "the site", "about": "These values are gathered from the members' own records, and the series may have further members that aren't given here. A pair of members is compared in the methods that have both. The methods disagree on it if two put it in opposite orders, each by more than any stated margin, and it's otherwise too close to tell if one is within that margin. Signs are counted likewise. A percentage is null where the mean size is within the margin. Agreement between methods doesn't show that they're right.", "quantities": [{"quantity": "the barrier of the lowest hop found at charge 0 (N₂ moves to another place), in eV", "methods_and_checks": ["Plane-wave PAW DFT in our DFT code, in periodic amorphous cells of about 72 metal atoms that a learned potential quenched and r²SCAN relaxed. r²SCAN found the structures, and the hybrids are single points there. DD-PBE0 has 1/ε∞ of exact exchange, and HISS is a double range-separated hybrid. Each site is an O that was chosen beside its cell's widest void. \"HSE06, relaxed\" is no single point, but has each structure converged again in HSE06. At each charge DFT relaxed starting structures about the site. Where a first round of those gave a form of the wanted sort, with an even number of electrons, a learned potential proposed more. The lowest form of that sort was taken, which needn't be the lowest in the cell. Where hops were searched, it then settled, step by step, into any lower minimum that it reaches with its charge kept, either over less than 0.2 eV or, if that minimum is no hop away, by a way no higher than its lowest hop. The film wasn't annealed about it. Only whole, neutral N₂ was searched. The first starts lay within about 3.5 Å of the chosen O, and were followed wherever they relaxed to. No dispersion correction was added, which would lower a molecule's energy in the film. Its turning and rattling are treated as harmonic vibrations, which is crude in a wide void. A hop moves the defect by over 1.5 Å, or changes which anions are bonded to each other. It keeps its charge all the way, and in r²SCAN has a barrier back of at least 0.15 eV. Ways on which the charge leaves for a band weren't aimed at, and don't count. A hop may only cross the void that it's in, and leaving that can take several times as much, so the lowest doesn't show how mobile it is. It starts beside its cell's widest void, so the barriers to leaving that are probably higher than those between narrower places. A hop's barrier is r²SCAN's highest saddle over the start, with no zero-point energy or correction for images. Where it has several, those within 0.1 eV of that one were tested too, and some lower ones, as where its prefactor is large. Its rate adds the waiting time over any of them that lengthens the wait by a quarter or more in some method. An untested one may still be the slowest. A rate is along that one way, and counts no time in any minimum but the start. A hop's end may fall further. A single hop may be undone, so these aren't the activation energies of diffusion. A hop is a site's lowest of its sort in r²SCAN, even where the defect would sooner ionise. A site has no value where none of that sort was converged, and may have none where its search suggests a lower one, so those that have one needn't be typical. Nor has it one in a method in which the hop is shallow, with a filled level at its start or a counted saddle over the conduction edge or within 0.3 eV of it. Of a site's hops that end with the same sort of bonds among anions, only the lowest counts, and none does where a lower way was left unjoined. At 14 sites of seven such defects in two compositions, r²SCAN's search was repeated with about twice the starts and paths. Two, of F and Cl in an O's place, found lower starts and hadn't ended. Of the others' 14 lowest barriers, eight stayed within 0.05 eV, and six fell, by 3 to 23%, so a lower hop is often missed. Converged again in cells four times as large, in r²SCAN at the lower cutoff, 13 barriers moved by 0.06 eV (root mean square; 4% of their mean), and one of them by about 20%. Another, which moves 26 atoms, didn't converge there. At the same structures, 94 r²SCAN barriers, none of them O₂'s, differed in VASP by 0.05 eV (root mean square; 4% of their mean), and the oxide ion's by 9%. Against the RPA at the same structures, 131 barriers of F, Cl, N₂ and the oxide ion differed by 8% in r²SCAN, 4% in HSE06, 5% in DD-PBE0 and 14% in HISS (root mean squares, over their mean of 1.3 eV). These defects' prefactors weren't tested, and nor was the harmonic approximation. We know of no measured barrier or rate that is surely this defect's, so these values are unchecked."], "members": [{"member": "cell 1, site 105", "r²SCAN": 1.91, "HSE06": 1.99, "DD-PBE0": 2.0, "HISS": 2.04, "HSE06, relaxed": 1.98}, {"member": "cell 2, site 134", "r²SCAN": 2.75, "HSE06": 2.7, "DD-PBE0": 2.71, "HISS": 2.8, "HSE06, relaxed": 2.68}, {"member": "cell 3, site 79", "r²SCAN": 1.67, "HSE06": 1.77, "DD-PBE0": 1.82, "HISS": 2.05, "HSE06, relaxed": 1.76}, {"member": "cell 4, site 116", "r²SCAN": 2.04, "HSE06": 2.18, "DD-PBE0": 2.24, "HISS": 2.45, "HSE06, relaxed": 2.18}, {"member": "cell 5, site 112", "r²SCAN": 1.72, "HSE06": 1.67, "DD-PBE0": 1.64, "HISS": 1.67, "HSE06, relaxed": 1.68}, {"member": "cell 7, site 155", "r²SCAN": 1.04, "HSE06": 1.06, "DD-PBE0": 1.06, "HISS": 1.09, "HSE06, relaxed": 1.06}, {"member": "cell 8, site 87", "r²SCAN": 0.56, "HSE06": 0.58, "DD-PBE0": 0.58, "HISS": 0.59, "HSE06, relaxed": 0.58}], "agreement": {"margin": 0.05, "all methods": {"on_each_member's_sign": {"agree": 7, "disagree": 0}, "on_each_pair's_order": {"agree": 19, "disagree": 0, "too_close_to_tell": 2}}, "HSE06 against r²SCAN": {"on_each_member's_sign": {"agree": 7, "disagree": 0}, "on_each_pair's_order": {"agree": 20, "disagree": 0, "too_close_to_tell": 1}, "mean_difference": 0.0371, "mean_absolute_difference_as_percent_of_the_mean_size": 3.9, "mean_absolute_difference_in_changes_between_members_as_percent_of_their_mean_size": 10.6}, "DD-PBE0 against r²SCAN": {"on_each_member's_sign": {"agree": 7, "disagree": 0}, "on_each_pair's_order": {"agree": 20, "disagree": 0, "too_close_to_tell": 1}, "mean_difference": 0.0514, "mean_absolute_difference_as_percent_of_the_mean_size": 5.1, "mean_absolute_difference_in_changes_between_members_as_percent_of_their_mean_size": 14.6}, "HISS against r²SCAN": {"on_each_member's_sign": {"agree": 7, "disagree": 0}, "on_each_pair's_order": {"agree": 19, "disagree": 0, "too_close_to_tell": 2}, "mean_difference": 0.143, "mean_absolute_difference_as_percent_of_the_mean_size": 9.4, "mean_absolute_difference_in_changes_between_members_as_percent_of_their_mean_size": 24.5}, "HSE06, relaxed against r²SCAN": {"on_each_member's_sign": {"agree": 7, "disagree": 0}, "on_each_pair's_order": {"agree": 20, "disagree": 0, "too_close_to_tell": 1}, "mean_difference": 0.0329, "mean_absolute_difference_as_percent_of_the_mean_size": 3.8, "mean_absolute_difference_in_changes_between_members_as_percent_of_their_mean_size": 10.7}}}, {"quantity": "the formation energy at charge 0, in eV", "methods_and_checks": ["Plane-wave PAW DFT in our DFT code, in periodic amorphous cells of about 72 metal atoms that a learned potential quenched and r²SCAN relaxed. r²SCAN found the structures, and the hybrids are single points there. DD-PBE0 has 1/ε∞ of exact exchange, and HISS is a double range-separated hybrid. Each site is an O that was chosen beside its cell's widest void. \"HSE06, relaxed\" is no single point, but has each structure converged again in HSE06. At each charge DFT relaxed starting structures about the site. Where a first round of those gave a form of the wanted sort, with an even number of electrons, a learned potential proposed more. The lowest form of that sort was taken, which needn't be the lowest in the cell. Where hops were searched, it then settled, step by step, into any lower minimum that it reaches with its charge kept, either over less than 0.2 eV or, if that minimum is no hop away, by a way no higher than its lowest hop. The film wasn't annealed about it. Only whole, neutral N₂ was searched. The first starts lay within about 3.5 Å of the chosen O, and were followed wherever they relaxed to. No dispersion correction was added, which would lower a molecule's energy in the film. Its turning and rattling are treated as harmonic vibrations, which is crude in a wide void. A formation energy counts from the free molecule at rest. A site that has no such form, as one that traps nothing, has no value. At 30 sites of ten such defects in three compositions, r²SCAN's search was repeated with up to twice the starts and other random shakes. Of their 55 forms, 51 kept their energy within 0.05 eV. The other four differed by 0.3 to 0.5 eV (20 to 35% of r²SCAN's mean gap), two each way, so a search can miss a lower form. In cells four times as large, relaxed again in r²SCAN at the lower cutoff and with no new search, 55 formation energies moved by 0.13 eV, and 39 levels by 0.12 (root mean squares; both about 9% of that gap). Those of charged added O, of two holes and of two trapped electrons moved by up to 0.5. At the same structures, 16 r²SCAN levels differed in VASP by 0.04 eV, and 47 formation energies by 0.08 (root mean squares; 3 and 6% of that gap). No energy or level of this defect in an amorphous film was compared with a measurement, so those and their trends with composition are unchecked."], "members": [{"member": "cell 1, site 105", "r²SCAN": 1.5, "HSE06": 1.91, "DD-PBE0": 1.87, "HISS": 1.8, "HSE06, relaxed": 1.9}, {"member": "cell 2, site 134", "r²SCAN": 0.95, "HSE06": 1.29, "DD-PBE0": 1.24, "HISS": 1.11, "HSE06, relaxed": 1.28}, {"member": "cell 3, site 79", "r²SCAN": 1.7, "HSE06": 2.01, "DD-PBE0": 1.92, "HISS": 1.68, "HSE06, relaxed": 2.0}, {"member": "cell 4, site 116", "r²SCAN": 1.17, "HSE06": 1.53, "DD-PBE0": 1.49, "HISS": 1.4, "HSE06, relaxed": 1.53}, {"member": "cell 5, site 112", "r²SCAN": 1.81, "HSE06": 2.26, "DD-PBE0": 2.22, "HISS": 2.15, "HSE06, relaxed": 2.26}, {"member": "cell 6, site 82", "r²SCAN": 2.01, "HSE06": 2.47, "DD-PBE0": 2.45, "HISS": 2.47, "HSE06, relaxed": 2.46}, {"member": "cell 7, site 155", "r²SCAN": 1.21, "HSE06": 1.6, "DD-PBE0": 1.56, "HISS": 1.46, "HSE06, relaxed": 1.6}, {"member": "cell 8, site 87", "r²SCAN": 1.76, "HSE06": 2.11, "DD-PBE0": 2.07, "HISS": 1.99, "HSE06, relaxed": 2.11}], "agreement": {"margin": 0.05, "all methods": {"on_each_member's_sign": {"agree": 8, "disagree": 0}, "on_each_pair's_order": {"agree": 25, "disagree": 1, "too_close_to_tell": 2}}, "HSE06 against r²SCAN": {"on_each_member's_sign": {"agree": 8, "disagree": 0}, "on_each_pair's_order": {"agree": 26, "disagree": 0, "too_close_to_tell": 2}, "mean_difference": 0.384, "mean_absolute_difference_as_percent_of_the_mean_size": 25.4, "mean_absolute_difference_in_changes_between_members_as_percent_of_their_mean_size": 14.5}, "DD-PBE0 against r²SCAN": {"on_each_member's_sign": {"agree": 8, "disagree": 0}, "on_each_pair's_order": {"agree": 25, "disagree": 0, "too_close_to_tell": 3}, "mean_difference": 0.339, "mean_absolute_difference_as_percent_of_the_mean_size": 22.4, "mean_absolute_difference_in_changes_between_members_as_percent_of_their_mean_size": 18.8}, "HISS against r²SCAN": {"on_each_member's_sign": {"agree": 8, "disagree": 0}, "on_each_pair's_order": {"agree": 25, "disagree": 1, "too_close_to_tell": 2}, "mean_difference": 0.244, "mean_absolute_difference_as_percent_of_the_mean_size": 16.4, "mean_absolute_difference_in_changes_between_members_as_percent_of_their_mean_size": 36.0}, "HSE06, relaxed against r²SCAN": {"on_each_member's_sign": {"agree": 8, "disagree": 0}, "on_each_pair's_order": {"agree": 26, "disagree": 0, "too_close_to_tell": 2}, "mean_difference": 0.379, "mean_absolute_difference_as_percent_of_the_mean_size": 25.0, "mean_absolute_difference_in_changes_between_members_as_percent_of_their_mean_size": 14.7}}}]}